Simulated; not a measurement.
{"formula": "Mn4GeSe8", "space_group": "F-43m", "property": "Bader charges", "method": {"name": "r²SCAN, with Bader's analysis of the density", "program": "our DFT code", "known_error": "In our tests on over 100 crystals, our DFT code's and VASP's mean charges of an element differed by 0.01 e in the median, and by about 0.3 e at most, in perchlorates, where our DFT code's match a calculation with all the electrons."}, "notes": ["A Bader charge is not an oxidation state: in a salt it's usually smaller, and in an alloy it also counts how the atoms share the space.", "Our own script averages the atoms' charges, and gives any maximum of the density on a bond between two like atoms of a non-metal or metalloid to those atoms.", "Electrons between the atoms, as in an electride, count as an atom's unless the density has a maximum there.", "The remaining notes are on the crystal's structure and ground state.", "Without a U, r²SCAN can turn an insulating sulfide or selenide with moments into a metal, as r²SCAN did GaV₄S₈ in our tests, though most such metals had no gap in HSE06 either.", "r²SCAN can give a metal moments that are too large, or that the real one lacks, and can choose the wrong order."], "structure": {"cell": {"a": 10.528}, "sites": [["Mn", "16e", 0.3841, 0.3841, 0.3841], ["Ge", "4a", 0, 0, 0], ["Se", "16e", 0.1359, 0.1359, 0.1359], ["Se", "16e", 0.6221, 0.6221, 0.6221]], "relaxed_in": "r²SCAN", "starting_structure": "a guess, made by putting other elements into another crystal's structure, and relaxing or resizing it with learned potentials"}, "values": {"mean_charges_e": {"Mn": 1.17, "Ge": 0.86, "Se": -0.69}, "mean_basin_volumes_Å3": {"Mn": 11.0, "Ge": 18.8, "Se": 28.6}}, "ground_state": {"method": "r²SCAN", "program": "our DFT code", "energy_above_hull_meV_per_atom": 50, "magnetic_order": "ferromagnetic"}, "run_times": {"this_property": ["Our DFT code, r²SCAN single point with Bader charges (13 atoms, 7×7×7 k-mesh, spin-polarised): 1.9 min on 4 vCPUs (AMD EPYC)."]}}